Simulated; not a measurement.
{"title": "Be (adatom) + Ga (top layer) → Be (top layer) + Ga (adatom), on GaN(11-20)", "sort": "incorporation of an adatom", "process": "epitaxy on GaN from the vapour, or its doping, pretreatment or contamination", "equation": "Be (adatom) + Ga (top layer) → Be (top layer) + Ga (adatom)", "surface": "GaN(11-20): the unreconstructed a-plane. It is clean.", "series": [{"series": "incorporation of an adatom, as the dopant changes (its sublattice: cation sites; crystal: GaN; face: (11-20); cover: none)", "what_changes": "the dopant", "here": "Be"}, {"series": "incorporation of an adatom, as the face changes (dopant: Be; its sublattice: cation sites; crystal: GaN; cover: none)", "what_changes": "the face", "here": "(11-20)"}, {"series": "incorporation of an adatom, as the crystal changes (dopant: Be; its sublattice: cation sites; face: (11-20); cover: none)", "what_changes": "the crystal", "here": "GaN"}], "method": {"slab": "The slab has 5 atomic layers, and was built at the bulk's r²SCAN+rVV10 lattice constants. Its lowest layer is held, as is the underside's ending of H. The top's reconstruction and cover were chosen, and weren't tested against others. For this record DFT relaxed all but the 32 held atoms of the slab's 97 (BeGa₄₀N₄₀H₁₆), in a periodic cell of 11.01 by 10.35 Å at 90° (1.14 nm²) that is 22.5 Å high.", "dft": "Plane-wave PAW DFT in our DFT code, with a cutoff of 510 eV (around which the plane waves fade out), a 2×2 mesh of k-points shifted from Γ by 0.5 and 0.5 of a step, Gaussian smearing of 0.02 eV and a dipole correction. Structures were converged on r²SCAN+rVV10's own forces, to 0.03 eV/Å unless a doubt says otherwise, by our optimiser, in which a learned potential only chooses the next point. Each energy is then a single point with a search for lower electronic states, magnetic ones included. The values in HSE06-D3(BJ), rev-vdW-DF2, RPBE and ωB97M-V are such single points on r²SCAN+rVV10's structures, and not those methods' own minima or saddles. RPBE has no dispersion term, so can put a state that dispersion binds, as it does a large adsorbed molecule, far too high.", "search": "Where a state's sites or forms were searched, that was done with the potential PET-MAD (PET-MAD-S 1.6, learned from r²SCAN without spin), with D3(BJ) added. DFT relaxed the lowest few, and its lowest is given, passing over any that were seen to have split or swapped atoms. A lower form may exist."}, "known_errors": ["This sort of energy hasn't been checked against measurements.", "On our structures, mostly of non-metals, VASP's single points repeated 133 of r²SCAN+rVV10's barriers to 0.008 eV on average (1% of their mean size), and 159 reaction energies to 0.012 eV (1%). A finer k-mesh moved such values by under 0.01 eV on average (under 1%), and by 0.17 eV at most.", "Energies are electronic ones, extrapolated to no smearing, with no zero-point, thermal or entropy terms and no spin–orbit coupling. They hold for this slab and coverage, and the slab's size wasn't varied for this case."], "values": [{"quantity": "incorporation energy", "definition": "The change in energy as an adatom of Be and one Ga atom of the top layer swap roles, which is negative where that is favoured. Each adatom is in the lowest place that was found near the site, other than those in which it enters the lattice, which can be lower. No path between the two was calculated.", "eV": {"r²SCAN+rVV10": -1.82, "HSE06-D3(BJ)": -1.87, "rev-vdW-DF2": -2.02, "RPBE": -2.02, "ωB97M-V": -1.93}, "agreement": "The slab's 4 methods with dispersion agree on the sign, and span 0.20 eV, or 11% of r²SCAN+rVV10's value. RPBE, without dispersion, has the same sign as r²SCAN+rVV10."}], "states": {"about": "All of these are r²SCAN+rVV10's, unless a key names another method. An atom's number is its place in the cell, and a bonded neighbour is any atom within about 1.3 times the sum of the covalent radii, which at a saddle can be a mere contact. A slab's gap and edges are those of the whole thin slab at its k-points, surface states and underside included, so they aren't the material's own. Those points omit Γ, so they can overstate even the slab's gap, and serve only to compare states. The dipole is the whole cell's, and is positive where its positive end is on top.", "each": [{"state": "Be as an adatom", "formula": "BeGa₄₀N₄₀H₁₆", "forms_relaxed_by_dft": 8, "bonded_neighbours_Å": {"Be97": "N12 1.57, Ga14 2.28, Ga30 2.64, Ga10 2.85", "Ga10": "N7 1.83, N24 1.88, N12 1.91, Be97 2.85"}, "bader_charges_e": {"Be97": 1.25, "Ga10": 1.56}, "gap_eV": {"r²SCAN+rVV10": 2.04, "HSE06-D3(BJ)": 2.72}, "band_edges_from_the_vacuum_eV": {"r²SCAN+rVV10": {"highest_filled": -5.08, "lowest_empty": -3.05}, "HSE06-D3(BJ)": {"highest_filled": -5.37, "lowest_empty": -2.64}}, "dipole_e_Å": 0.14, "positions_Å": "N7 4.58 4.56 13.66; Ga10 6.26 5.23 13.41; N12 6.52 7.10 13.73; Ga14 9.98 7.84 13.86; N24 7.34 4.55 12.04; Ga30 7.41 7.80 11.96; Be97 7.86 7.32 14.51"}, {"state": "Be in the top layer, and the Ga atom that it displaced as an adatom nearby", "formula": "BeGa₄₀N₄₀H₁₆", "forms_relaxed_by_dft": 6, "bonded_neighbours_Å": {"Ga97": "N12 1.91, Ga14 2.78, Ga30 2.95", "Be10": "N7 1.61, N24 1.68, N12 1.72"}, "bader_charges_e": {"Ga97": 0.66, "Be10": 1.72}, "gap_eV": {"r²SCAN+rVV10": 2.4, "HSE06-D3(BJ)": 3.18}, "band_edges_from_the_vacuum_eV": {"r²SCAN+rVV10": {"highest_filled": -5.69, "lowest_empty": -3.28}, "HSE06-D3(BJ)": {"highest_filled": -6.08, "lowest_empty": -2.9}}, "dipole_e_Å": 0.24, "positions_Å": "N7 4.76 4.64 13.53; Be10 6.21 5.27 13.20; N12 6.47 6.92 13.57; Ga14 10.25 7.90 13.53; N24 7.28 4.59 12.10; Ga30 7.36 7.76 11.99; Ga97 7.92 7.09 14.81"}]}, "run_times": ["relaxations with the learned potential PET-MAD and D3(BJ), 2 runs (97 atoms): 100 to 168 s each on 8 vCPUs (AMD EPYC).", "r²SCAN+rVV10 relaxation in our DFT code, with the learned potential PET-MAD choosing the steps, 14 runs (97 atoms): 67 to 167 s each on 16 vCPUs (AMD EPYC, Intel Xeon).", "r²SCAN+rVV10 single point in our DFT code, with a search for lower electronic states, 14 runs (97 atoms): 83 to 256 s each on 16 vCPUs (AMD EPYC, Intel Xeon).", "rev-vdW-DF2 single point in our DFT code, with a search for lower electronic states, 2 runs (97 atoms): 95 to 114 s each on 16 vCPUs (AMD EPYC).", "RPBE single point in our DFT code, with a search for lower electronic states, 2 runs (97 atoms): 78 to 85 s each on 16 vCPUs (AMD EPYC).", "HSE06-D3(BJ) single point in our DFT code, with a search for lower electronic states, 2 runs (97 atoms): 20 to 21 s each on one H200.", "ωB97M-V single point in our DFT code, with a search for lower electronic states, 2 runs (97 atoms): 40 to 42 s each on one H200."]}